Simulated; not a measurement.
{"formula": "Pd8CuZn2", "space_group": "C2/m", "property": "Bader charges", "method": {"name": "r²SCAN, with Bader's analysis of the density", "program": "our DFT code", "known_error": "In our tests on over 100 crystals, our DFT code's and VASP's mean charges of an element differed by 0.01 e in the median, and by about 0.3 e at most, in perchlorates, where our DFT code's match a calculation with all the electrons."}, "notes": ["Sites are numbered by element in the order of the structure's list, and are given only where an element's atoms differ by 0.05 e or more.", "A Bader charge is not an oxidation state: in a salt it's usually smaller, and in an alloy it also counts how the atoms share the space.", "Our own script averages the atoms' charges, and gives any maximum of the density on a bond between two like atoms of a non-metal or metalloid to those atoms.", "Electrons between the atoms, as in an electride, count as an atom's unless the density has a maximum there."], "values": {"mean_charges_e": {"Pd": -0.17, "Cu": 0.28, "Zn": 0.55}, "charges_of_unlike_sites_e": {"Pd1": -0.19, "Pd2": -0.17, "Pd3": -0.2, "Pd4": -0.13}, "mean_basin_volumes_Å3": {"Pd": 15.6, "Cu": 11.5, "Zn": 10.9}}, "structure": {"cell": {"a": 13.586, "b": 3.955, "c": 6.175, "beta": 107.99}, "sites": [["Pd", "4i", 0.0978, 0, 0.4568], ["Pd", "4i", 0.1784, 0, 0.9181], ["Pd", "4i", 0.3566, 0, 0.8021], ["Pd", "4i", 0.4556, 0, 0.268], ["Cu", "2a", 0, 0, 0], ["Zn", "4i", 0.2762, 0, 0.353]], "relaxed_in": "r²SCAN", "starting_structure": "a guess, made by putting other elements into a known structure and scaling its cell"}, "ground_state": {"method": "r²SCAN", "program": "our DFT code", "energy_above_hull_meV_per_atom": 22, "magnetic_order": "none"}, "run_times": {"this_property": ["Our DFT code, r²SCAN single point with Bader charges (11 atoms, 600 k-points): 25 s on 16 vCPUs (Intel Xeon)."]}}